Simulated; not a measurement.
{"series": "Diffusion of In along grain boundaries of Ru (hcp)", "what_changes": "the boundary", "about": "These values are gathered from the members' own records, and the series may have further members that aren't given here. A pair of members is compared in the methods that have both. The methods disagree on it if two put it in opposite orders, each by more than any stated margin, and it's otherwise too close to tell if one is within that margin. Signs are counted likewise. A percentage is null where the mean size is within the margin. Agreement between methods doesn't show that they're right.", "quantities": [{"quantity": "activation energy in the easiest direction, in eV", "methods_and_checks": ["r²SCAN forms and saddles in the DFT code, from a learned potential's search, with the other methods as single points on those structures, scaled to their own lattices. They're at 0 K, with one defect in a small periodic cell. Each activation energy counts from the lowest state in its own cell, so a boundary that binds the mover can have a higher one than the crystal and still carry more. H, B, C, N and O were made to travel only as interstitials. This sort missed its lab check, of activation energies in metals. Differences between guests in one metal were off by 0.41 eV, or 148% of their measured size. Differences between metals' self-diffusion were off by 0.50 eV, or 54% of their measured size. Most guests' measurements are of the triple product, which includes segregation, and were compared with the route's top over the guest in the perfect crystal. The median of three of our higher-energy boundaries stood for a polycrystal. Each was taken in its easiest direction, though a real polycrystal needs the harder ones too."], "members": [{"member": "(10-11)[1-210] symmetric tilt boundary", "r²SCAN": 3.54, "PBEsol": 3.75, "RPBE": 3.3}, {"member": "(11-22)[1-100] symmetric tilt boundary", "r²SCAN": 3.66, "PBEsol": 3.86, "RPBE": 3.41}, {"member": "(10-12)[1-210] symmetric tilt boundary", "r²SCAN": 3.6, "PBEsol": 3.87, "RPBE": 3.35}, {"member": "(11-21)[1-100] symmetric tilt boundary", "r²SCAN": 3.19, "PBEsol": 3.42, "RPBE": 2.97}, {"member": "Σ7 (21-30)[0001] symmetric tilt boundary", "note": "For In as an interstitial, or on a site beside an interstitial Ru atom, at the boundary: in this narrow cell it can travel through its periodic image, by a closed row of displaced atoms or by leaving a part of itself behind, which is no lone defect's route. Such forms, and the hops whose proposed paths do so, were set aside. ", "r²SCAN": 3.53, "PBEsol": 3.73, "RPBE": 3.31}], "agreement": {"margin": 0.05, "all methods": {"on_each_member's_sign": {"agree": 5, "disagree": 0}, "on_each_pair's_order": {"agree": 6, "disagree": 0, "too_close_to_tell": 4}}, "PBEsol against r²SCAN": {"on_each_member's_sign": {"agree": 5, "disagree": 0}, "on_each_pair's_order": {"agree": 8, "disagree": 0, "too_close_to_tell": 2}, "mean_difference": 0.222, "mean_absolute_difference_as_percent_of_the_mean_size": 6.3, "mean_absolute_difference_in_changes_between_members_as_percent_of_their_mean_size": 16.8}, "RPBE against r²SCAN": {"on_each_member's_sign": {"agree": 5, "disagree": 0}, "on_each_pair's_order": {"agree": 7, "disagree": 0, "too_close_to_tell": 3}, "mean_difference": -0.236, "mean_absolute_difference_as_percent_of_the_mean_size": 6.7, "mean_absolute_difference_in_changes_between_members_as_percent_of_their_mean_size": 8.9}}}, {"quantity": "segregation energy of the lowest state, in eV (negative where it's bound)", "methods_and_checks": ["r²SCAN forms and saddles in the DFT code, from a learned potential's search, with the other methods as single points on those structures, scaled to their own lattices. They're at 0 K, with one defect in a small periodic cell. Each activation energy counts from the lowest state in its own cell, so a boundary that binds the mover can have a higher one than the crystal and still carry more. H, B, C, N and O were made to travel only as interstitials. This sort missed its lab check, of activation energies in metals. Differences between guests in one metal were off by 0.41 eV, or 148% of their measured size. Differences between metals' self-diffusion were off by 0.50 eV, or 54% of their measured size. Most guests' measurements are of the triple product, which includes segregation, and were compared with the route's top over the guest in the perfect crystal. The median of three of our higher-energy boundaries stood for a polycrystal. Each was taken in its easiest direction, though a real polycrystal needs the harder ones too."], "members": [{"member": "(10-11)[1-210] symmetric tilt boundary", "r²SCAN": -0.34, "PBEsol": -0.35, "RPBE": -0.34}, {"member": "(11-22)[1-100] symmetric tilt boundary"}, {"member": "(10-12)[1-210] symmetric tilt boundary", "r²SCAN": -0.67, "PBEsol": -0.7, "RPBE": -0.67}, {"member": "(11-21)[1-100] symmetric tilt boundary"}, {"member": "Σ7 (21-30)[0001] symmetric tilt boundary", "note": "For In as an interstitial, or on a site beside an interstitial Ru atom, at the boundary: in this narrow cell it can travel through its periodic image, by a closed row of displaced atoms or by leaving a part of itself behind, which is no lone defect's route. Such forms, and the hops whose proposed paths do so, were set aside. ", "r²SCAN": -1.81, "PBEsol": -1.85, "RPBE": -1.74}]}, {"quantity": "activation energy in the easiest direction less the perfect crystal's, in eV", "methods_and_checks": ["r²SCAN forms and saddles in the DFT code, from a learned potential's search, with the other methods as single points on those structures, scaled to their own lattices. They're at 0 K, with one defect in a small periodic cell. Each activation energy counts from the lowest state in its own cell, so a boundary that binds the mover can have a higher one than the crystal and still carry more. H, B, C, N and O were made to travel only as interstitials. This sort missed its lab check, of activation energies in metals. Differences between guests in one metal were off by 0.41 eV, or 148% of their measured size. Differences between metals' self-diffusion were off by 0.50 eV, or 54% of their measured size. Most guests' measurements are of the triple product, which includes segregation, and were compared with the route's top over the guest in the perfect crystal. The median of three of our higher-energy boundaries stood for a polycrystal. Each was taken in its easiest direction, though a real polycrystal needs the harder ones too."], "members": [{"member": "(10-11)[1-210] symmetric tilt boundary", "r²SCAN": -1.23, "PBEsol": -1.29, "RPBE": -1.14}, {"member": "(11-22)[1-100] symmetric tilt boundary", "r²SCAN": -1.1, "PBEsol": -1.18, "RPBE": -1.03}, {"member": "(10-12)[1-210] symmetric tilt boundary", "r²SCAN": -1.17, "PBEsol": -1.17, "RPBE": -1.08}, {"member": "(11-21)[1-100] symmetric tilt boundary", "r²SCAN": -1.58, "PBEsol": -1.63, "RPBE": -1.46}, {"member": "Σ7 (21-30)[0001] symmetric tilt boundary", "note": "For In as an interstitial, or on a site beside an interstitial Ru atom, at the boundary: in this narrow cell it can travel through its periodic image, by a closed row of displaced atoms or by leaving a part of itself behind, which is no lone defect's route. Such forms, and the hops whose proposed paths do so, were set aside. ", "r²SCAN": -1.24, "PBEsol": -1.31, "RPBE": -1.12}], "agreement": {"margin": 0.05, "all methods": {"on_each_member's_sign": {"agree": 5, "disagree": 0}, "on_each_pair's_order": {"agree": 7, "disagree": 0, "too_close_to_tell": 3}}, "PBEsol against r²SCAN": {"on_each_member's_sign": {"agree": 5, "disagree": 0}, "on_each_pair's_order": {"agree": 8, "disagree": 0, "too_close_to_tell": 2}, "mean_difference": -0.052, "mean_absolute_difference_as_percent_of_the_mean_size": 4.1, "mean_absolute_difference_in_changes_between_members_as_percent_of_their_mean_size": 17.5}, "RPBE against r²SCAN": {"on_each_member's_sign": {"agree": 5, "disagree": 0}, "on_each_pair's_order": {"agree": 7, "disagree": 0, "too_close_to_tell": 3}, "mean_difference": 0.098, "mean_absolute_difference_as_percent_of_the_mean_size": 7.8, "mean_absolute_difference_in_changes_between_members_as_percent_of_their_mean_size": 12.6}}}, {"quantity": "activation energy of that mover's dilute flux in the easiest direction less the perfect crystal's, in eV (with the segregation energy counted)", "methods_and_checks": ["r²SCAN forms and saddles in the DFT code, from a learned potential's search, with the other methods as single points on those structures, scaled to their own lattices. They're at 0 K, with one defect in a small periodic cell. Each activation energy counts from the lowest state in its own cell, so a boundary that binds the mover can have a higher one than the crystal and still carry more. H, B, C, N and O were made to travel only as interstitials. This sort missed its lab check, of activation energies in metals. Differences between guests in one metal were off by 0.41 eV, or 148% of their measured size. Differences between metals' self-diffusion were off by 0.50 eV, or 54% of their measured size. Most guests' measurements are of the triple product, which includes segregation, and were compared with the route's top over the guest in the perfect crystal. The median of three of our higher-energy boundaries stood for a polycrystal. Each was taken in its easiest direction, though a real polycrystal needs the harder ones too."], "members": [{"member": "(10-11)[1-210] symmetric tilt boundary", "r²SCAN": -1.58, "PBEsol": -1.65, "RPBE": -1.47}, {"member": "(11-22)[1-100] symmetric tilt boundary", "r²SCAN": -1.7, "PBEsol": -1.8, "RPBE": -1.59}, {"member": "(10-12)[1-210] symmetric tilt boundary", "r²SCAN": -1.84, "PBEsol": -1.88, "RPBE": -1.75}, {"member": "(11-21)[1-100] symmetric tilt boundary", "r²SCAN": -2.12, "PBEsol": -2.19, "RPBE": -1.97}, {"member": "Σ7 (21-30)[0001] symmetric tilt boundary", "note": "For In as an interstitial, or on a site beside an interstitial Ru atom, at the boundary: in this narrow cell it can travel through its periodic image, by a closed row of displaced atoms or by leaving a part of itself behind, which is no lone defect's route. Such forms, and the hops whose proposed paths do so, were set aside. ", "r²SCAN": -3.05, "PBEsol": -3.16, "RPBE": -2.87}], "agreement": {"margin": 0.05, "all methods": {"on_each_member's_sign": {"agree": 5, "disagree": 0}, "on_each_pair's_order": {"agree": 10, "disagree": 0}}, "PBEsol against r²SCAN": {"on_each_member's_sign": {"agree": 5, "disagree": 0}, "on_each_pair's_order": {"agree": 10, "disagree": 0}, "mean_difference": -0.078, "mean_absolute_difference_as_percent_of_the_mean_size": 3.8, "mean_absolute_difference_in_changes_between_members_as_percent_of_their_mean_size": 5.1}, "RPBE against r²SCAN": {"on_each_member's_sign": {"agree": 5, "disagree": 0}, "on_each_pair's_order": {"agree": 10, "disagree": 0}, "mean_difference": 0.128, "mean_absolute_difference_as_percent_of_the_mean_size": 6.2, "mean_absolute_difference_in_changes_between_members_as_percent_of_their_mean_size": 6.5}}}]}